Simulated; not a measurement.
{"formula": "Ac2TcO5", "space_group": "I4/m", "property": "effective masses", "method": {"name": "r²SCAN without spin–orbit coupling or phonons, as the bare bands' conductivity masses, averaged over each edge's carriers at 300 K", "program": "The DFT code and BoltzTraP2 26.3.1"}, "notes": ["A carrier's mass is the harmonic mean over directions.", "The distance to the next band is the least at one k-point, among the states within 0.1 eV of the edge.", "A density-of-states mass gives the effective density of states at 300 K, and can lie under the conductivity mass where a band isn't parabolic.", "Spin–orbit coupling on its heavy atoms can change the masses markedly.", "Coordinates of k are in the reciprocal axes of the conventional cell."], "caution": "Some of these results are doubtful; see the notes after them.", "structure": {"cell": {"a": 9.183, "c": 6.141}, "sites": [["Ac", "8h", 0.1059, 0.3142, 0], ["Tc", "4e", 0, 0, 0.3209], ["O", "4d", 0, 0.5, 0.25], ["O", "16i", 0.0919, 0.818, 0.2495]], "relaxed_in": "r²SCAN", "starting_structure": "a guess, made by putting other elements into another crystal's structure, and relaxing or resizing it with learned potentials"}, "values": {"electron_mass_mₑ": 7.7, "electron_masses_by_direction_mₑ": {"in the ab plane": 6.8, "along c": 10}, "electron_density_of_states_mass_mₑ": 6.7, "effective_density_of_conduction_states_at_300_K_per_cm3": 4.4e+20, "conduction_bottom_at": "zone-boundary point k = (1, 0, 0)", "distance_to_the_next_conduction_band_eV": 0.41, "hole_mass_mₑ": 4.7, "hole_masses_by_direction_mₑ": {"in the ab plane": 11, "along c": 2.1}, "hole_density_of_states_mass_mₑ": 14, "effective_density_of_valence_states_at_300_K_per_cm3": 1.3e+21, "valence_top_at": "near k = (0.5, 0.5, 0.4)", "distance_to_the_next_valence_band_eV": 0.0}, "ground_state": {"method": "r²SCAN", "program": "dft", "energy_above_hull_meV_per_atom": 0, "magnetic_order": "none"}, "notes_on_the_results": {"notes": ["The gap of these bands, 0.97 eV, is well under HSE06's with spin–orbit coupling, 1.88, so their edges may be other states than the real ones, or have other shapes.", "The remaining notes are on the crystal's structure and ground state.", "At its size, the gap in r²SCAN is typically 20 to 40% too narrow, by our tests, and can be under half the real one."], "on_the_method": {"known_error": "We have no test on bands as narrow as its electrons' and holes', whose masses depend strongly on the functional, and whose real carriers often hop as small polarons."}}, "run_times": {"this_property": ["r²SCAN single point with band energies, 5 runs (16 atoms, 96 k-points): from 15 s (bands at 42 k-points) to 1.7 min (bands at 320 k-points) on 16 vCPUs (Intel Xeon), summing to 4.2 min.", "r²SCAN single point with band energies (16 atoms, 96 k-points, bands at 1 k-point): 29 s on 4 vCPUs (Intel Xeon).", "BoltzTraP2, band interpolation and Boltzmann transport (16 atoms, 4 bands, 441 irreducible k-points): 5 s on 4 vCPUs (AMD EPYC).", "Together these used 70 vCPU-minutes."]}}